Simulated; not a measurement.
{"material": "P6₃mc GaN(10-10) on P2₁/m V₂O₅(001)", "family": "junctions of semiconductors and insulators", "design": {"substrate": "V2O5", "film": "GaN", "fit": 1}, "method": "One abrupt interface between two stoichiometric slabs in vacuum, at 0 K, with the film strained to the substrate. Each crystal was relaxed beforehand in r²SCAN+rVV10 in VASP. The learned potential PET-MAD ranked its faces and endings, and with D3 chose the arrangement, and but for a ferromagnet set the film's thinning and inner displacements and each slab's far face, which DFT holds as they are. r²SCAN+rVV10 in our DFT code (PAW, 480 eV, dipole correction) relaxed up to 6 Å on each side of the interface, and the same atoms of each slab alone, for up to three pairs of endings. The values are those of the pair with the highest work of separation less what its two cuts cost in the potential. Band edges are those of the unstrained bulk crystals in HSE06, plus any spin–orbit shift from r²SCAN in VASP, lined up by the atoms' potentials in each slab's middle, and followed to the interface along any field there.", "check_against_measurements": {"summary": "The valence offsets were compared with published measurements on 103 pairs, whatever face was measured, and the conduction offsets on 40, many of them derived from measured gaps. They were 0.91 and 0.93 eV off (root mean square). Half of the valence offsets were within 0.38 eV, but 19 missed by over 1 eV, and the worst by 3.9 eV. Sorted afterwards, those with a face that is said to be made neutral by a partly filled plane, or with a warning of a field, did no better than predicting no change, and those with a gap of over 6 eV were about 1.2 eV off. The work and the dipole are unchecked. About a fifth of the library was added after this comparison: most of its magnets, ordered alloys and semimetals, every crystal of over 24 atoms, and those with Pr, Nd or a noble gas.", "properties": {"valence offset": {"bar": "missed, with a mean error in a change of 0.92 eV, against a bar of 0.35 and 1.76 for predicting no change", "least_change_taken_as_resolved": "0.95 eV"}, "conduction offset": {"bar": "missed, with a mean error in a change of 0.70 eV, against a bar of 0.35 and 1.42 for predicting no change", "least_change_taken_as_resolved": "0.95 eV"}}}, "warnings": ["Nothing tests whether the two crystals would react, or whether this interface could be grown. Other faces, endings or oxygen contents can give very different values."], "caution": "Some of these results are doubtful; see the notes after them.", "substrate": {"formula": "V2O5", "space_group": "P2_1/m", "lattice_lengths_A": [6.248, 3.549, 6.996], "face": "(001)", "cells_in_the_ending": 1, "outer_planes_before_relaxing": "O, VO at 1.5 Å, O₂ at 2.2 Å, V at 2.8 Å", "hse06_gap_eV": 2.83, "spin_orbit_coupling_included": false, "bare_ionisation_energy_eV": 9.77, "bare_electron_affinity_eV": 6.94}, "film": {"formula": "GaN", "space_group": "P6_3mc", "lattice_lengths_A": [3.182, 3.182, 5.183], "face": "(10-10)", "cells_in_the_ending": 1, "outer_planes_before_relaxing": "GaN, GaN at 0.9 Å, GaN at 2.8 Å", "hse06_gap_eV": 3.2, "spin_orbit_coupling_included": true, "bare_ionisation_energy_eV": 6.59, "bare_electron_affinity_eV": 3.39}, "fit": "4 cells of GaN(10-10) on 3 of V₂O₅(001), with [1-210] along [100], in 66.5 Å² and 238 atoms; the film is strained by +2.7% and −1.8% in the plane and +0.0% along its normal", "values": {"valence_offset_eV": 1.62, "conduction_offset_eV": 1.99, "work_of_separation_J_per_m2": 0.51, "shortest_distance_across_A": 1.95, "interface_dipole_eV": -1.56, "alignment": "staggered (type II), with the lower conduction edge in V₂O₅ and the higher valence edge in GaN"}, "standard_errors": {}, "definitions": {"valence_offset_eV": "The film's valence edge less the substrate's.", "conduction_offset_eV": "The film's conduction edge less the substrate's.", "work_of_separation_J_per_m2": "The energy to part the interface into two relaxed slabs, with the film still strained.", "shortest_distance_across_A": "The shortest distance between an atom of the substrate and one of the film.", "interface_dipole_eV": "How far joining raises the film's levels against the substrate's, from where a common vacuum level puts them."}, "search": ["the learned potential PET-MAD, with D3's dispersion, relaxed 32 placings, and has a work of separation of 0.66 J/m² for this one", "V₂O₅ ends, before relaxing and in one cell of its face, in O, VO at 1.5 Å, O₂ at 2.2 Å, V at 2.8 Å", "GaN ends, before relaxing and in one cell of its face, in GaN, GaN at 0.9 Å, GaN at 2.8 Å"], "other_endings": [], "bonding": "shortest distance across 1.95 Å (Ga–O, the film's atom first); contacts within 1.17 times their covalent radii and 0.7 Å of both atoms' shortest: Ga–O 3.0 per nm² at 1.95 Å", "structure": {"cell_A": [[0.0, 6.248, 0.0], [-10.647, 0.0, 0.0], [0.0, 0.0, 53.76]], "symbols": "O O V O O V O O V O O V O O O O V O O V O O V O O V O O O O V O O V O O V O O V O O O O V O O V O O V O O V O O O O V O O V O O V O O V O O O O V O O V O O V O O V O O O O V O O V O O V O O V O O O O V O O V O O V O O V O O O O V O O V O O V O O V O O Ga N Ga N Ga N Ga N Ga N Ga N Ga N Ga N Ga N Ga N Ga N Ga N Ga N Ga N Ga N Ga N Ga N Ga N Ga N Ga N Ga N Ga N Ga N Ga N Ga N Ga N Ga N Ga N Ga N Ga N Ga N Ga N Ga N Ga N Ga N Ga N Ga N Ga N Ga N Ga N Ga N Ga N Ga N Ga N Ga N Ga N Ga N Ga N Ga N Ga N Ga N Ga N Ga N Ga N Ga N Ga N", "substrate_atoms": 126, "positions_from_the_learned_potential_A": [[-4.43, 1.88, 6.76], [-4.44, 5.88, 8.14], [-4.43, 1.48, 8.27], [-6.21, 1.51, 8.88], [-4.44, 3.38, 9.01], [-4.44, 4.91, 9.57], [-6.21, 5.21, 10.03], [-4.44, 0.82, 10.51], [-6.21, 1.13, 10.95], [-6.21, 2.66, 11.48], [-4.44, 4.53, 11.65], [-6.21, 4.57, 12.26], [-6.21, 0.15, 12.38], [-4.44, 1.95, 13.76], [-6.21, 4.15, 13.77], [-4.44, 5.95, 15.14], [-4.44, 1.55, 15.28], [-6.21, 1.56, 15.88], [-4.44, 3.43, 16.03], [-4.44, 4.97, 16.57], [-6.21, 5.29, 17.04], [-4.44, 0.85, 17.48], [-6.21, 1.16, 17.95], [-6.21, 2.71, 18.48], [-4.44, 4.58, 18.64], [-6.21, 4.58, 19.24], [-6.21, 0.19, 19.38], [-4.44, 1.99, 20.75], [-6.21, 4.18, 20.76], [-4.46, 6.03, 22.14], [-4.44, 1.69, 22.28], [-6.19, 1.65, 22.92], [-4.44, 3.52, 23.03], [-4.45, 5.09, 23.52], [-6.16, 5.3, 24.15], [-4.44, 0.92, 24.57], [-6.21, 1.3, 24.94], [-6.19, 2.79, 25.54], [-4.44, 4.66, 26.01], [-6.24, 4.79, 26.31], [-6.26, 0.29, 26.46], [-6.55, 4.34, 27.87], [-0.88, 1.88, 6.76], [-0.89, 5.88, 8.14], [-0.89, 1.48, 8.27], [-2.66, 1.51, 8.88], [-0.89, 3.38, 9.01], [-0.89, 4.91, 9.57], [-2.66, 5.21, 10.03], [-0.89, 0.82, 10.51], [-2.67, 1.13, 10.95], [-2.66, 2.66, 11.48], [-0.89, 4.53, 11.65], [-2.66, 4.57, 12.26], [-2.66, 0.15, 12.38], [-0.89, 1.95, 13.76], [-2.66, 4.15, 13.77], [-0.89, 5.95, 15.14], [-0.89, 1.55, 15.28], [-2.66, 1.56, 15.88], [-0.89, 3.43, 16.03], [-0.89, 4.97, 16.57], [-2.66, 5.29, 17.04], [-0.89, 0.85, 17.48], [-2.66, 1.16, 17.95], [-2.66, 2.71, 18.48], [-0.89, 4.58, 18.64], [-2.66, 4.58, 19.24], [-2.66, 0.19, 19.38], [-0.89, 1.99, 20.75], [-2.66, 4.18, 20.76], [-0.96, 6.02, 22.15], [-0.89, 1.61, 22.26], [-2.69, 1.64, 22.9], [-0.9, 3.48, 23.0], [-0.89, 5.01, 23.54], [-2.71, 5.3, 24.11], [-0.9, 0.97, 24.49], [-2.66, 1.3, 24.91], [-2.68, 2.81, 25.49], [-0.89, 4.68, 25.5], [-2.62, 4.78, 26.23], [-2.59, 0.29, 26.41], [-2.17, 4.31, 27.73], [-7.98, 1.88, 6.76], [-7.99, 5.88, 8.14], [-7.98, 1.48, 8.27], [-9.76, 1.51, 8.88], [-7.99, 3.38, 9.01], [-7.99, 4.91, 9.57], [-9.76, 5.21, 10.03], [-7.99, 0.82, 10.51], [-9.76, 1.13, 10.95], [-9.76, 2.66, 11.48], [-7.99, 4.53, 11.65], [-9.76, 4.57, 12.26], [-9.76, 0.15, 12.38], [-7.99, 1.95, 13.76], [-9.76, 4.15, 13.77], [-7.99, 5.95, 15.14], [-7.99, 1.55, 15.28], [-9.76, 1.56, 15.88], [-7.99, 3.43, 16.03], [-7.99, 4.97, 16.57], [-9.76, 5.29, 17.04], [-7.99, 0.85, 17.48], [-9.76, 1.16, 17.95], [-9.76, 2.71, 18.48], [-7.99, 4.58, 18.64], [-9.76, 4.58, 19.24], [-9.76, 0.19, 19.38], [-7.99, 1.99, 20.75], [-9.76, 4.18, 20.76], [-7.88, 6.01, 22.18], [-7.98, 1.61, 22.26], [-9.75, 1.6, 22.85], [-7.96, 3.49, 23.03], [-7.96, 5.02, 23.58], [-9.75, 5.34, 23.95], [-7.96, 0.96, 24.53], [-9.76, 1.26, 24.89], [-9.75, 2.8, 25.4], [-7.98, 4.67, 25.61], [-9.78, 4.72, 26.13], [-9.78, 0.28, 26.34], [-9.98, 4.18, 27.6], [-10.13, 2.81, 46.73], [-1.28, 2.81, 47.0], [-1.95, 1.25, 46.19], [-3.93, 1.25, 46.12], [-9.98, 1.25, 44.22], [-1.29, 1.25, 44.28], [-1.96, 5.93, 43.36], [-3.94, 5.94, 43.35], [-9.96, 2.81, 41.52], [-1.29, 2.81, 41.53], [-1.97, 1.25, 40.6], [-3.95, 1.25, 40.59], [-9.96, 1.25, 38.77], [-1.29, 1.25, 38.77], [-1.97, 5.93, 37.84], [-3.95, 5.94, 37.84], [-9.96, 2.81, 36.01], [-1.29, 2.81, 36.02], [-1.97, 1.25, 35.08], [-3.95, 1.25, 35.08], [-9.96, 1.25, 33.25], [-1.29, 1.25, 33.25], [-1.98, 5.92, 32.34], [-3.94, 5.95, 32.36], [-9.93, 2.8, 30.43], [-1.25, 2.82, 30.46], [-2.11, 1.25, 29.85], [-3.91, 1.25, 29.64], [-4.81, 2.81, 46.73], [-6.6, 2.81, 47.0], [-7.28, 1.25, 46.19], [-9.25, 1.25, 46.12], [-4.66, 1.25, 44.22], [-6.62, 1.25, 44.28], [-7.28, 5.93, 43.36], [-9.26, 5.94, 43.35], [-4.64, 2.81, 41.52], [-6.61, 2.81, 41.53], [-7.3, 1.25, 40.6], [-9.27, 1.25, 40.59], [-4.64, 1.25, 38.77], [-6.61, 1.25, 38.77], [-7.3, 5.93, 37.84], [-9.27, 5.94, 37.84], [-4.64, 2.81, 36.01], [-6.61, 2.81, 36.02], [-7.3, 1.25, 35.08], [-9.27, 1.25, 35.08], [-4.63, 1.25, 33.25], [-6.61, 1.25, 33.26], [-7.32, 5.93, 32.35], [-9.28, 5.95, 32.35], [-4.62, 2.79, 30.46], [-6.57, 2.79, 30.51], [-7.44, 1.25, 29.87], [-9.24, 1.25, 29.62], [-10.13, 5.94, 46.73], [-1.28, 5.93, 47.0], [-1.95, 4.37, 46.19], [-3.93, 4.37, 46.12], [-9.98, 4.37, 44.22], [-1.29, 4.37, 44.28], [-1.96, 2.81, 43.36], [-3.94, 2.81, 43.35], [-9.96, 5.94, 41.52], [-1.29, 5.94, 41.53], [-1.97, 4.37, 40.6], [-3.95, 4.38, 40.59], [-9.96, 4.38, 38.77], [-1.29, 4.37, 38.77], [-1.97, 2.81, 37.84], [-3.95, 2.81, 37.84], [-9.96, 5.94, 36.01], [-1.29, 5.94, 36.02], [-1.97, 4.37, 35.08], [-3.95, 4.38, 35.08], [-9.95, 4.37, 33.24], [-1.28, 4.37, 33.26], [-1.98, 2.82, 32.34], [-3.94, 2.8, 32.36], [-9.93, 5.96, 30.43], [-1.25, 5.92, 30.45], [-2.12, 4.36, 29.66], [-3.96, 4.37, 29.79], [-4.81, 5.94, 46.73], [-6.6, 5.93, 47.0], [-7.28, 4.37, 46.19], [-9.25, 4.37, 46.12], [-4.66, 4.37, 44.22], [-6.62, 4.37, 44.28], [-7.28, 2.81, 43.36], [-9.26, 2.81, 43.35], [-4.64, 5.94, 41.52], [-6.61, 5.94, 41.53], [-7.3, 4.37, 40.6], [-9.27, 4.38, 40.59], [-4.64, 4.38, 38.77], [-6.61, 4.37, 38.77], [-7.3, 2.81, 37.84], [-9.27, 2.81, 37.84], [-4.64, 5.94, 36.01], [-6.61, 5.94, 36.02], [-7.3, 4.37, 35.08], [-9.27, 4.38, 35.08], [-4.62, 4.37, 33.24], [-6.61, 4.37, 33.26], [-7.31, 2.82, 32.36], [-9.28, 2.8, 32.35], [-4.61, 5.96, 30.46], [-6.57, 5.95, 30.51], [-7.27, 4.37, 29.66], [-9.12, 4.38, 29.85]], "relaxed_positions_A": [[-4.43, 1.88, 6.76], [-4.44, 5.88, 8.14], [-4.43, 1.48, 8.27], [-6.21, 1.51, 8.88], [-4.44, 3.38, 9.01], [-4.44, 4.91, 9.57], [-6.21, 5.21, 10.03], [-4.44, 0.82, 10.51], [-6.21, 1.13, 10.95], [-6.21, 2.66, 11.48], [-4.44, 4.53, 11.65], [-6.21, 4.57, 12.26], [-6.21, 0.15, 12.38], [-4.44, 1.95, 13.76], [-6.21, 4.15, 13.77], [-4.44, 5.95, 15.14], [-4.44, 1.55, 15.28], [-6.21, 1.56, 15.88], [-4.44, 3.43, 16.03], [-4.44, 4.97, 16.57], [-6.21, 5.29, 17.04], [-4.44, 0.85, 17.48], [-6.21, 1.16, 17.95], [-6.21, 2.71, 18.48], [-4.44, 4.58, 18.64], [-6.21, 4.58, 19.24], [-6.21, 0.19, 19.38], [-4.44, 1.99, 20.75], [-6.21, 4.18, 20.76], [-4.46, 6.01, 22.17], [-4.44, 1.69, 22.28], [-6.2, 1.63, 22.91], [-4.45, 3.51, 23.04], [-4.45, 5.07, 23.56], [-6.19, 5.31, 24.15], [-4.44, 0.91, 24.55], [-6.22, 1.27, 24.97], [-6.21, 2.78, 25.56], [-4.44, 4.66, 25.89], [-6.25, 4.73, 26.28], [-6.26, 0.27, 26.44], [-6.52, 4.32, 27.86], [-0.88, 1.88, 6.76], [-0.89, 5.88, 8.14], [-0.89, 1.48, 8.27], [-2.66, 1.51, 8.88], [-0.89, 3.38, 9.01], [-0.89, 4.91, 9.57], [-2.66, 5.21, 10.03], [-0.89, 0.82, 10.51], [-2.67, 1.13, 10.95], [-2.66, 2.66, 11.48], [-0.89, 4.53, 11.65], [-2.66, 4.57, 12.26], [-2.66, 0.15, 12.38], [-0.89, 1.95, 13.76], [-2.66, 4.15, 13.77], [-0.89, 5.95, 15.14], [-0.89, 1.55, 15.28], [-2.66, 1.56, 15.88], [-0.89, 3.43, 16.03], [-0.89, 4.97, 16.57], [-2.66, 5.29, 17.04], [-0.89, 0.85, 17.48], [-2.66, 1.16, 17.95], [-2.66, 2.71, 18.48], [-0.89, 4.58, 18.64], [-2.66, 4.58, 19.24], [-2.66, 0.19, 19.38], [-0.89, 1.99, 20.75], [-2.66, 4.18, 20.76], [-0.95, 6.01, 22.14], [-0.89, 1.62, 22.26], [-2.69, 1.63, 22.89], [-0.9, 3.48, 23.0], [-0.89, 5.02, 23.54], [-2.7, 5.31, 24.11], [-0.9, 0.93, 24.47], [-2.66, 1.27, 24.93], [-2.67, 2.79, 25.5], [-0.89, 4.66, 25.51], [-2.63, 4.73, 26.21], [-2.6, 0.27, 26.4], [-2.21, 4.28, 27.72], [-7.98, 1.88, 6.76], [-7.99, 5.88, 8.14], [-7.98, 1.48, 8.27], [-9.76, 1.51, 8.88], [-7.99, 3.38, 9.01], [-7.99, 4.91, 9.57], [-9.76, 5.21, 10.03], [-7.99, 0.82, 10.51], [-9.76, 1.13, 10.95], [-9.76, 2.66, 11.48], [-7.99, 4.53, 11.65], [-9.76, 4.57, 12.26], [-9.76, 0.15, 12.38], [-7.99, 1.95, 13.76], [-9.76, 4.15, 13.77], [-7.99, 5.95, 15.14], [-7.99, 1.55, 15.28], [-9.76, 1.56, 15.88], [-7.99, 3.43, 16.03], [-7.99, 4.97, 16.57], [-9.76, 5.29, 17.04], [-7.99, 0.85, 17.48], [-9.76, 1.16, 17.95], [-9.76, 2.71, 18.48], [-7.99, 4.58, 18.64], [-9.76, 4.58, 19.24], [-9.76, 0.19, 19.38], [-7.99, 1.99, 20.75], [-9.76, 4.18, 20.76], [-7.91, 6.01, 22.17], [-7.98, 1.63, 22.27], [-9.76, 1.59, 22.84], [-7.97, 3.49, 23.03], [-7.97, 5.02, 23.57], [-9.76, 5.34, 23.98], [-7.98, 0.92, 24.5], [-9.76, 1.23, 24.91], [-9.76, 2.77, 25.43], [-8.0, 4.66, 25.62], [-9.79, 4.67, 26.16], [-9.79, 0.26, 26.35], [-10.01, 4.16, 27.63], [-10.12, 2.81, 46.71], [-1.27, 2.81, 46.98], [-1.94, 1.25, 46.17], [-3.92, 1.25, 46.1], [-9.97, 1.25, 44.2], [-1.28, 1.25, 44.26], [-1.95, 5.93, 43.34], [-3.93, 5.93, 43.33], [-9.95, 2.81, 41.5], [-1.28, 2.81, 41.51], [-1.96, 1.25, 40.58], [-3.94, 1.25, 40.57], [-9.95, 1.25, 38.75], [-1.28, 1.25, 38.75], [-1.96, 5.93, 37.82], [-3.94, 5.94, 37.81], [-9.95, 2.81, 35.99], [-1.28, 2.81, 35.99], [-1.96, 1.25, 35.06], [-3.94, 1.25, 35.06], [-9.95, 1.25, 33.23], [-1.28, 1.25, 33.23], [-1.97, 5.93, 32.32], [-3.94, 5.94, 32.33], [-9.93, 2.79, 30.42], [-1.25, 2.82, 30.44], [-2.1, 1.25, 29.8], [-3.91, 1.25, 29.6], [-4.8, 2.81, 46.71], [-6.59, 2.81, 46.98], [-7.27, 1.25, 46.17], [-9.24, 1.25, 46.1], [-4.65, 1.25, 44.2], [-6.61, 1.25, 44.26], [-7.27, 5.93, 43.34], [-9.26, 5.93, 43.33], [-4.63, 2.81, 41.5], [-6.6, 2.81, 41.51], [-7.29, 1.25, 40.58], [-9.27, 1.25, 40.57], [-4.63, 1.25, 38.75], [-6.6, 1.25, 38.75], [-7.29, 5.93, 37.82], [-9.27, 5.94, 37.81], [-4.63, 2.81, 35.99], [-6.6, 2.81, 35.99], [-7.29, 1.25, 35.06], [-9.27, 1.25, 35.06], [-4.62, 1.25, 33.24], [-6.6, 1.25, 33.24], [-7.3, 5.93, 32.33], [-9.27, 5.94, 32.33], [-4.62, 2.77, 30.44], [-6.57, 2.79, 30.49], [-7.44, 1.25, 29.82], [-9.24, 1.26, 29.59], [-10.12, 5.93, 46.71], [-1.27, 5.93, 46.98], [-1.94, 4.37, 46.17], [-3.92, 4.37, 46.1], [-9.97, 4.37, 44.2], [-1.28, 4.37, 44.26], [-1.95, 2.81, 43.34], [-3.93, 2.81, 43.33], [-9.95, 5.94, 41.5], [-1.28, 5.93, 41.51], [-1.96, 4.37, 40.58], [-3.94, 4.37, 40.57], [-9.95, 4.37, 38.75], [-1.28, 4.37, 38.75], [-1.96, 2.81, 37.82], [-3.94, 2.81, 37.81], [-9.95, 5.94, 35.99], [-1.28, 5.93, 35.99], [-1.96, 4.37, 35.06], [-3.94, 4.37, 35.06], [-9.94, 4.37, 33.22], [-1.27, 4.37, 33.23], [-1.97, 2.82, 32.32], [-3.94, 2.8, 32.34], [-9.93, 5.97, 30.42], [-1.25, 5.92, 30.43], [-2.09, 4.36, 29.67], [-3.94, 4.38, 29.8], [-4.8, 5.93, 46.71], [-6.59, 5.93, 46.98], [-7.27, 4.37, 46.17], [-9.24, 4.37, 46.1], [-4.65, 4.37, 44.2], [-6.61, 4.37, 44.26], [-7.27, 2.81, 43.34], [-9.26, 2.81, 43.33], [-4.63, 5.94, 41.5], [-6.6, 5.93, 41.51], [-7.29, 4.37, 40.58], [-9.27, 4.37, 40.57], [-4.63, 4.37, 38.75], [-6.6, 4.37, 38.75], [-7.29, 2.81, 37.82], [-9.27, 2.81, 37.81], [-4.63, 5.94, 35.99], [-6.6, 5.93, 35.99], [-7.29, 4.37, 35.06], [-9.27, 4.37, 35.06], [-4.61, 4.37, 33.22], [-6.6, 4.37, 33.24], [-7.3, 2.81, 32.34], [-9.27, 2.81, 32.33], [-4.61, 5.98, 30.44], [-6.57, 5.95, 30.48], [-7.26, 4.37, 29.66], [-9.11, 4.38, 29.84]], "largest_force_eV_per_A": 0.038}, "notes_on_the_results": {"warnings": ["The joined cell has next to no gap in r²SCAN, so the offsets depend on how the states there are filled."]}, "run_times": ["structure search with the learned potential PET-MAD and D3 (238 atoms): 452 s on 16 vCPUs (AMD EPYC).", "r²SCAN+rVV10 potentials and edges of a bulk crystal in our DFT code, 2 runs (4 to 14 atoms): 6 s each on 16 vCPUs (AMD EPYC, Intel Xeon).", "HSE06 band edges of a bulk crystal in our DFT code, 2 runs (4 to 14 atoms): 9 to 11 s each on 16 vCPUs (AMD EPYC, Intel Xeon).", "r²SCAN+rVV10 relaxation of a slab in our DFT code, 3 runs (112 to 238 atoms): 76 to 849 s each on 16 vCPUs (AMD EPYC).", "r²SCAN+rVV10 single point of a slab in our DFT code, 3 runs (112 to 238 atoms): 52 to 283 s each on 16 vCPUs (AMD EPYC)."]}